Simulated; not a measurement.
{"formula": "Y4BCl6", "space_group": "Pbam", "property": "Bader charges", "method": {"name": "r²SCAN+rVV10, with Bader's analysis of the density", "program": "our DFT code", "known_error": "In our tests on over 100 crystals, our DFT code's and VASP's mean charges of an element differed by 0.01 e in the median, and by about 0.3 e at most, in perchlorates, where our DFT code's match a calculation with all the electrons."}, "notes": ["Sites are numbered by element in the order of the structure's list, and are given only where an element's atoms differ by 0.05 e or more.", "A Bader charge is not an oxidation state: in a salt it's usually smaller, and in an alloy it also counts how the atoms share the space.", "Our own script averages the atoms' charges, and gives any maximum of the density on a bond between two like atoms of a non-metal or metalloid to those atoms.", "Electrons between the atoms, as in an electride, count as an atom's unless the density has a maximum there."], "structure": {"cell": {"a": 12.346, "b": 12.995, "c": 3.844}, "sites": [["Y", "4g", 0.1213, 0.1557, 0], ["Y", "4h", 0.1131, 0.9204, 0.5], ["B", "2a", 0, 0, 0], ["Cl", "4g", 0.2464, 0.8299, 0], ["Cl", "4h", 0.0083, 0.2594, 0.5], ["Cl", "4h", 0.2412, 0.5833, 0.5]], "relaxed_in": "r²SCAN+rVV10", "starting_structure": "a guess, made by putting other elements into another crystal's structure, and relaxing or resizing it with learned potentials"}, "values": {"mean_charges_e": {"Y": 1.83, "B": -2.56, "Cl": -0.8}, "charges_of_unlike_sites_e": {"Y1": 1.86, "Y2": 1.8}, "mean_basin_volumes_Å3": {"Y": 15.2, "B": 24.9, "Cl": 31.4}}, "ground_state": {"method": "r²SCAN+rVV10", "program": "our DFT code", "energy_above_hull_meV_per_atom": 0, "magnetic_order": "none"}, "notes_on_the_results": {"notes": ["The basins leave out 11% of the cell, where the density is under 0.001 electrons per bohr³."]}, "run_times": {"this_property": ["Our DFT code, r²SCAN+rVV10 single point with Bader charges (22 atoms, 144 k-points): 42 s on 16 vCPUs (Intel Xeon)."]}}